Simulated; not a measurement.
{"series": "On FeCl₂(10-14), one Fe atom takes one CH₃CN after another", "what_changes": "their number", "about": "These values are gathered from the members' own records, and the series may have further members that aren't given here. A pair of members is compared in the methods that have both. The methods disagree on it if two put it in opposite orders, each by more than any stated margin, and it's otherwise too close to tell if one is within that margin. Signs are counted likewise. A percentage is null where the mean size is within the margin. Agreement between methods doesn't show that they're right.", "quantities": [{"quantity": "the energy to take up the last ligand, in eV", "methods_and_checks": ["A model of a step in thermal atomic layer etching. Materials and reagents are varied systematically, so this pair needn't be a known or workable etch. Each value is the energy of its equation's right side less the left, so a large positive one is a very unfavourable step. What isn't in square brackets is a gas. Each gas is the one written molecule, though some would condense or form dimers, as those of Al and Ga do strongly. Plane-wave PAW DFT, with no zero-point terms. Learned potentials proposed the structures, r²SCAN+rVV10 converged them, and any other method is a single point on those. RPBE has no dispersion term, so can put a state that dispersion binds, as it does a large adsorbed molecule, far too high. This sort of step hasn't been checked against measurements on surfaces. With two or more ligands on the atom, one search alone can miss a far lower form. "], "members": [{"member": "1", "note": "[surface] + CH₃CN → [Fe with 1 CH₃CN]. HSE06-D3(BJ), RPBE and rev-vdW-DF2 are less sure here. Its own record lists a doubt.", "r²SCAN+rVV10": -0.81, "HSE06-D3(BJ)": -0.78, "rev-vdW-DF2": -0.69, "RPBE": -0.3}, {"member": "2", "note": "[Fe with 1 CH₃CN] + CH₃CN → [Fe with 2 CH₃CN]. With 2 CH₃CN, a form with a ligand on a neighbouring atom may lie lower. With 2 CH₃CN, 1 of the surface's own Cl has gone to a new site, and that state's energy includes this, on which the methods can differ much. HSE06-D3(BJ), RPBE and rev-vdW-DF2 are less sure here. Its own record lists a doubt.", "r²SCAN+rVV10": -0.75, "HSE06-D3(BJ)": -0.61}]}, {"quantity": "the energy for the atom to leave with its ligands, in eV", "methods_and_checks": ["A model of a step in thermal atomic layer etching. Materials and reagents are varied systematically, so this pair needn't be a known or workable etch. Each value is the energy of its equation's right side less the left, so a large positive one is a very unfavourable step. What isn't in square brackets is a gas. Each gas is the one written molecule, though some would condense or form dimers, as those of Al and Ga do strongly. Plane-wave PAW DFT, with no zero-point terms. Learned potentials proposed the structures, r²SCAN+rVV10 converged them, and any other method is a single point on those. RPBE has no dispersion term, so can put a state that dispersion binds, as it does a large adsorbed molecule, far too high. This sort of step hasn't been checked against measurements on surfaces. With two or more ligands on the atom, one search alone can miss a far lower form. "], "members": [{"member": "1", "note": "[Fe with 1 CH₃CN] → [vacancy] + FeCl₂(CH₃CN). HSE06-D3(BJ), RPBE and rev-vdW-DF2 are less sure here. Its own record lists a doubt.", "r²SCAN+rVV10": 2.14, "HSE06-D3(BJ)": 3.36, "rev-vdW-DF2": 1.21, "RPBE": -0.25}, {"member": "2", "note": "[Fe with 2 CH₃CN] → [vacancy] + FeCl₂(CH₃CN)₂. With 2 CH₃CN, a form with a ligand on a neighbouring atom may lie lower. With 2 CH₃CN, 1 of the surface's own Cl has gone to a new site, and that state's energy includes this, on which the methods can differ much. HSE06-D3(BJ), RPBE and rev-vdW-DF2 are less sure here. Its own record lists a doubt.", "r²SCAN+rVV10": 2.03, "HSE06-D3(BJ)": 3.25, "rev-vdW-DF2": 0.99}]}, {"quantity": "the energy of the whole removal from this site, in eV", "methods_and_checks": ["A model of a step in thermal atomic layer etching. Materials and reagents are varied systematically, so this pair needn't be a known or workable etch. Each value is the energy of its equation's right side less the left, so a large positive one is a very unfavourable step. What isn't in square brackets is a gas. Each gas is the one written molecule, though some would condense or form dimers, as those of Al and Ga do strongly. Plane-wave PAW DFT, with no zero-point terms. Learned potentials proposed the structures, r²SCAN+rVV10 converged them, and any other method is a single point on those. RPBE has no dispersion term, so can put a state that dispersion binds, as it does a large adsorbed molecule, far too high. This sort of step hasn't been checked against measurements on surfaces. With two or more ligands on the atom, one search alone can miss a far lower form. "], "members": [{"member": "1", "note": "[surface] + CH₃CN → [vacancy] + FeCl₂(CH₃CN). HSE06-D3(BJ), RPBE and rev-vdW-DF2 are less sure here. Its own record lists a doubt.", "r²SCAN+rVV10": 1.33, "HSE06-D3(BJ)": 2.58, "rev-vdW-DF2": 0.52, "RPBE": -0.55}, {"member": "2", "note": "[surface] + 2 CH₃CN → [vacancy] + FeCl₂(CH₃CN)₂. HSE06-D3(BJ), RPBE and rev-vdW-DF2 are less sure here. Its own record lists a doubt.", "r²SCAN+rVV10": 0.46, "HSE06-D3(BJ)": 1.86, "rev-vdW-DF2": -0.27, "RPBE": -1.07}], "agreement": {"margin": 0.03, "all methods but RPBE": {"on_each_member's_sign": {"agree": 1, "disagree": 1}, "on_each_pair's_order": {"agree": 1, "disagree": 0}}, "all methods": {"on_each_member's_sign": {"agree": 0, "disagree": 2}, "on_each_pair's_order": {"agree": 1, "disagree": 0}}, "HSE06-D3(BJ) against r²SCAN+rVV10": {"on_each_member's_sign": {"agree": 2, "disagree": 0}, "on_each_pair's_order": {"agree": 1, "disagree": 0}, "mean_difference": 1.33, "mean_absolute_difference_as_percent_of_the_mean_size": 148.0, "mean_absolute_difference_in_changes_between_members_as_percent_of_their_mean_size": 17.2}, "rev-vdW-DF2 against r²SCAN+rVV10": {"on_each_member's_sign": {"agree": 1, "disagree": 1}, "on_each_pair's_order": {"agree": 1, "disagree": 0}, "mean_difference": -0.77, "mean_absolute_difference_as_percent_of_the_mean_size": 86.0, "mean_absolute_difference_in_changes_between_members_as_percent_of_their_mean_size": 9.2}, "RPBE against r²SCAN+rVV10": {"on_each_member's_sign": {"agree": 0, "disagree": 2}, "on_each_pair's_order": {"agree": 1, "disagree": 0}, "mean_difference": -1.71, "mean_absolute_difference_as_percent_of_the_mean_size": 190.5, "mean_absolute_difference_in_changes_between_members_as_percent_of_their_mean_size": 40.2}}}, {"quantity": "the energy of the whole removal from the bulk crystal, in eV", "methods_and_checks": ["A model of a step in thermal atomic layer etching. Materials and reagents are varied systematically, so this pair needn't be a known or workable etch. Each value is the energy of its equation's right side less the left, so a large positive one is a very unfavourable step. What isn't in square brackets is a gas. Each gas is the one written molecule, though some would condense or form dimers, as those of Al and Ga do strongly. Plane-wave PAW DFT, with no zero-point terms. Learned potentials proposed the structures, r²SCAN+rVV10 converged them, and any other method is a single point on those. RPBE has no dispersion term, so can put a state that dispersion binds, as it does a large adsorbed molecule, far too high. This sort of step hasn't been checked against measurements on surfaces. With two or more ligands on the atom, one search alone can miss a far lower form. "], "members": [{"member": "1", "note": "[Fe's share of the crystal] + CH₃CN → FeCl₂(CH₃CN). Its own record lists a doubt.", "r²SCAN+rVV10": 1.07, "HSE06-D3(BJ)": 1.29, "rev-vdW-DF2": 0.89, "RPBE": -0.06}, {"member": "2", "note": "[Fe's share of the crystal] + 2 CH₃CN → FeCl₂(CH₃CN)₂. Its own record lists a doubt.", "r²SCAN+rVV10": 0.21, "rev-vdW-DF2": 0.1}]}]}